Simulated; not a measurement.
{"property": "nucleation of a metal on a surface: a small cluster, flat against heaped", "metal": "Bi", "atoms": 3, "substrate": "bare WC(0001), ending in W", "series": ["Bi clusters on bare WC(0001), ending in W, by the number of atoms", "Clusters of 3 atoms on bare WC(0001), ending in W, by the metal", "Clusters of 3 Bi atoms, by the substrate"], "slab": "The slab was cut from the bulk crystal, with 7 atomic layers, and W outermost on both sides. The lowest 3 are held at the bulk's places. Its cell has 84 atoms.", "method": "Plane-wave PAW DFT, with a dipole correction, a 3×3 k-mesh and 0.15 eV of Gaussian smearing, from which the energies are extrapolated to none. r²SCAN+rVV10 (cutoff 450 eV) chose the structures. RPBE (420 eV) and PBEsol (420 eV) relaxed those again wherever they give a value, with no wider search. All are on r²SCAN+rVV10's lattice. In the DFT code each final energy had a search for lower electronic states with collinear spins, which doesn't try every magnetic order. There is no spin–orbit, zero-point or thermal term, and no vibrations were calculated. The free atom is in each method's lowest state, which needn't be the real atom's.", "search": "The learned potentials PET-MAD-S v1.6.0 and PET-OMat-S v1.0.0 (with D3) and a third one relaxed 370 random, grown and altered starts, and any that split or came within 4.3 Å of its periodic image was dropped. r²SCAN+rVV10 at 450 eV on a 2×2 k-mesh shifted off Γ began to relax 8 of their low structures, and went on with 2, of which 1 had the full settings. A potential also chose some of the relaxations' steps, but every structure here ends on DFT's own forces (at most 0.06 eV/Å, or 0.08 in the other relaxed methods).", "definitions": "A cluster is heaped if an atom sits on top of others, or stands over 1.2 Å above one and clearly further from the slab, so an upright one counts. Any other is called flat, and can be tilted, puckered or even three-dimensional. Either may be a saddle. One under which a bond of the slab has parted counts apart, as reacted. Reactions, alloying and defects weren't searched for. But for their difference, the energies are of the lower of flat and heaped, and a positive binding is a gain.", "known_errors": "This method missed our own marks against measurements. In r²SCAN+rVV10, dimers' binding on metals had a median error of 47% (0.09 eV; always guessing the measured median gives 34%), too strong in 6 of 14, with the right sign in 10 of 11 changes over 0.1 eV. Lone atoms' binding, nearly all on metals, had a median error of 26% (0.53 eV; always guessing the measured median gives 15%), too strong in 21 of 26, with the right sign in 48 of 62 changes over 0.1 eV. Whether the flat cluster of six is the lower gave the observed wetting in 50 of 59 pairs, and wrongly said 'wets' in 9 and 'does not wet' in 0, while guessing that metals alone are wetted gets 50. No nitride, silica or passivated face was among these. A search of twice the effort from another seed, on 25 random pairs of this sort, ended over 0.1 eV lower for 8 of 129 structures and as much higher for 1 (by at most 1.2 eV, or 11% of that one's binding against free atoms). It found 6 forms that the first hadn't, and missed 3. With a denser mesh (and a metal one layer thicker) or a wider sheet, the binding per atom of 12 clusters of four against free atoms moved by at most 0.09 eV (2%). Heaped less flat moved by at most 0.11 eV (10% of its mean size), but for one case whose new search missed the lowest heap, by 2.0 eV.", "energies_eV": {"binding per atom, against lone adatoms": {"r²SCAN+rVV10": 0.06, "RPBE": 0.06, "PBEsol": 0.11}, "binding of the last atom, against a lone adatom": {"r²SCAN+rVV10": 0.28, "RPBE": 0.27, "PBEsol": 0.29}, "binding per atom, against free atoms": {"r²SCAN+rVV10": 4.25, "RPBE": 3.55, "PBEsol": 4.54}}, "agreement_on_the_sign": {"binding per atom, against lone adatoms": "all 3 methods agree"}, "forms_not_found": {"heaped": "The potentials' search gave no heaped structure, so DFT tried none."}, "structures_in_r²SCAN+rVV10": {"surface_cell_ang": [[10.07, 0.0], [-5.04, 8.72]], "flat": {"shape": "planar", "raised_atoms": 0, "distances_between_neighbours_ang": [3.55, 3.55], "each_atom's_nearest_in_the_slab_ang": ["W 2.82, W 2.87, W 2.95", "W 2.87, W 2.93, W 2.93", "W 2.82, W 2.87, W 2.95"], "heights_over_the_clean_slab's_highest_atom_but_H_ang": [2.31, 2.4, 2.31], "largest_move_of_a_slab_atom_but_H_ang": 0.08, "bader_charge_e": -0.57, "atoms'_Hirshfeld_moments_muB": [0.0, 0.0, 0.0], "moment_of_the_cell_muB": 0.0, "work_function_eV": 4.63, "binding_within_the_cluster_lifted_off_and_frozen_eV": 1.86, "binding_of_that_frozen_cluster_to_the_slab_eV": 10.88, "distance_to_its_periodic_image_ang": 5.7, "atoms_from_its_middle_ang": ["Bi -2.34 2.05 -0.03", "Bi -0.61 -1.05 0.06", "Bi 2.94 -1.00 -0.03"], "nearest_slab_atoms_ang": ["W -3.97 1.94 -2.32", "W 3.66 -2.47 -2.32", "W -1.41 -2.44 -2.33", "W -1.33 3.45 -2.33", "W 3.65 0.57 -2.33", "W 1.09 -0.91 -2.32", "W -1.33 0.49 -2.32"]}}, "lone_adatom": {"binding_against_the_free_atom_eV": {"r²SCAN+rVV10": 4.18, "RPBE": 3.48, "PBEsol": 4.43}, "in_r²SCAN+rVV10": {"each_atom's_nearest_in_the_slab_ang": ["W 2.76, W 2.77"], "heights_over_the_clean_slab's_highest_atom_but_H_ang": [2.31], "largest_move_of_a_slab_atom_but_H_ang": 0.1, "bader_charge_e": -0.22, "atoms'_Hirshfeld_moments_muB": [0.0], "moment_of_the_cell_muB": 0.0, "work_function_eV": 4.84}}, "free_atom's_unpaired_electrons": {"r²SCAN+rVV10": 3.0, "RPBE": 3.0, "PBEsol": 3.0}, "clean_slab_in_r²SCAN+rVV10": {"work_function_eV": 5.18}, "other_runs": "Those of the lone adatom, the clean slab and the other references are in this pair's record of two atoms, and each smaller cluster's in its own.", "run_times": ["relaxations with a learned potential, and not DFT, 3 runs (87 atoms): 1 to 14 s each on one shared H100.", "search for a cluster's structures on the learned potential PET-MAD-S v1.6.0 (87 atoms): 454 s on 8 vCPUs (AMD EPYC).", "search for a cluster's structures on the learned potential PET-OMat-S v1.0.0 (87 atoms): 436 s on 8 vCPUs (AMD EPYC).", "r²SCAN+rVV10 points of a first look at a cluster, in the DFT code, 4 runs (87 atoms): 10 to 12 s each on one H100.", "r²SCAN+rVV10 points of a first look at a cluster (first steps chosen on PET-MAD-S v1.6.0, corrected to them), in the DFT code (87 atoms): 20 s on one H100.", "r²SCAN+rVV10 points of a first look at a cluster (first steps chosen on PET-OMat-S v1.0.0, corrected to them), in the DFT code, 3 runs (87 atoms): 16 to 18 s each on one H100.", "r²SCAN+rVV10 points that relax a cluster (first steps chosen on PET-OMat-S v1.0.0, corrected to them), in the DFT code, 2 runs (87 atoms): 14 to 44 s each on one H100.", "r²SCAN+rVV10 points that relax a cluster, with the search for lower states (first steps chosen on PET-OMat-S v1.0.0, corrected to them), in the DFT code (87 atoms): 34 s on one H100.", "RPBE points that relax a cluster, with the search for lower states (first steps chosen on PET-OMat-S v1.0.0, corrected to them), in the DFT code (87 atoms): 32 s on one H100.", "PBEsol points that relax a cluster, with the search for lower states (first steps chosen on PET-OMat-S v1.0.0, corrected to them), in the DFT code (87 atoms): 27 s on one H100.", "r²SCAN+rVV10 single points of a cluster lifted off its slab, with the search for lower states, in the DFT code (3 atoms): 11 s on one H100."]}